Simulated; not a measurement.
{"material": "Pnma GeS(100) on R-3c Ga₂O₃(0001)", "family": "junctions of semiconductors and insulators", "design": {"substrate": "Ga2O3 R-3c", "film": "GeS", "fit": 1}, "method": "One abrupt interface between two stoichiometric slabs in vacuum, at 0 K, with the film strained to the substrate. Indices are on the axes of each space group's standard setting. Each crystal was relaxed beforehand in r²SCAN+rVV10 in VASP. The learned potential PET-MAD ranked its faces and endings, and with D3 chose the arrangement, and but for magnetic metals and some other magnets set the film's thinning and inner displacements and each slab's far face, which DFT holds as they are. r²SCAN+rVV10 in our DFT code (PAW, 480 eV, dipole correction) relaxed up to 6 Å on each side of the interface, and the same atoms of each slab alone, for up to three pairs of endings. The values are those of the pair with the highest work of separation less the cost of its two cuts, which is the potential's less what the bare slabs gain in DFT. Band edges are those of the unstrained bulk crystals in HSE06, plus any spin–orbit shift from r²SCAN in VASP, lined up by the atoms' potentials in each slab's middle, and followed to the interface along any field there.", "check_against_measurements": {"summary": "The valence offsets were compared with published measurements on 103 pairs, whatever face was measured, and the conduction offsets on 40, many of them derived from measured gaps. They were 0.91 and 0.93 eV off (root mean square). Half of the valence offsets were within 0.38 eV, but 19 missed by over 1 eV, and the worst by 3.9 eV. Sorted afterwards, those with a face that is said to be made neutral by a partly filled plane, or with a warning of a field, did no better than predicting no change, and those with a gap of over 6 eV were about 1.2 eV off. The work and the dipole are unchecked. About a fifth of the library was added after this comparison: most of its magnets, ordered alloys and semimetals, every crystal of over 24 atoms, and those with Pr, Nd or a noble gas.", "properties": {"valence offset": {"bar": "missed, with a mean error in a change of 0.92 eV, against a bar of 0.35 and 1.76 for predicting no change", "least_change_taken_as_resolved": "0.95 eV"}, "conduction offset": {"bar": "missed, with a mean error in a change of 0.70 eV, against a bar of 0.35 and 1.42 for predicting no change", "least_change_taken_as_resolved": "0.95 eV"}}}, "known_limit": "Our DFT code often warns that a k-mesh, which is shifted off Γ, lacks the crystal's symmetry. For 107 bulk crystals with that warning, the HSE06 gaps were within 0.1 eV of VASP's. Its effect on the slabs is untested.", "warnings": ["Nothing tests how far the two crystals would react in time, or whether this interface could be grown. Other faces, endings or oxygen contents can give very different values."], "caution": "Some of these results are doubtful; see the notes after them.", "substrate": {"formula": "Ga2O3", "space_group": "R-3c", "lattice_lengths_A": [4.985, 4.985, 13.421], "face": "(0001)", "cells_in_the_ending": 1, "outer_planes_before_relaxing": "Ga, O₃ at 0.8 Å, Ga at 1.6 Å, Ga at 2.2 Å", "on_the_relaxed_bare_face": "each element's outermost atom lies at a depth of 0.0 Å for Ga and 0.1 Å for O", "hse06_gap_eV": 4.63, "r2scan_rvv10_gap_without_spin_orbit_coupling_eV": 3.53, "spin_orbit_coupling_included": true, "bare_ionisation_energy_eV": 7.95, "bare_electron_affinity_eV": 3.31}, "film": {"formula": "GeS", "space_group": "Pnma", "lattice_lengths_A": [10.519, 3.602, 4.409], "face": "(100)", "cells_in_the_ending": 1, "outer_planes_before_relaxing": "GeS, GeS at 2.5 Å", "on_the_relaxed_bare_face": "each element's outermost atom lies at a depth of 0.0 Å for Ge and 0.3 Å for S", "note": "The lattice lengths are the unstrained crystal's, and the bare levels the strained film's.", "hse06_gap_eV": 1.69, "r2scan_rvv10_gap_without_spin_orbit_coupling_eV": 1.3, "spin_orbit_coupling_included": true, "bare_ionisation_energy_eV": 5.15, "bare_electron_affinity_eV": 3.47}, "fit": "4 cells of GeS(100) on 3 of Ga₂O₃(0001), with [02-1] along [10-10], in 64.6 Å² and 200 atoms; the film is strained by +3.8% and −2.1% in the plane and −0.3% along its normal", "values": {"valence_offset_eV": 2.58, "conduction_offset_eV": -0.36, "work_of_separation_J_per_m2": 0.71, "shortest_distance_across_A": 1.95, "interface_dipole_eV": -0.21, "alignment": "straddling (type I), with the lower conduction edge in GeS and the higher valence edge in GeS"}, "standard_errors": {}, "definitions": {"valence_offset_eV": "The film's valence edge less the substrate's.", "conduction_offset_eV": "The film's conduction edge less the substrate's.", "work_of_separation_J_per_m2": "The energy to part the interface into two relaxed slabs, with the film still strained.", "shortest_distance_across_A": "The shortest distance between an atom of the substrate and one of the film.", "interface_dipole_eV": "How far joining raises the film's levels against the substrate's, from where a common vacuum level puts them."}, "search": ["the learned potential PET-MAD, with D3's dispersion, relaxed 32 placings, and has a work of separation of 0.71 J/m² for this one", "Ga₂O₃ ends, before relaxing and in one cell of its face, in Ga, O₃ at 0.8 Å, Ga at 1.6 Å, Ga at 2.2 Å", "GeS ends, before relaxing and in one cell of its face, in GeS, GeS at 2.5 Å"], "other_endings": [], "bonding": "shortest distance across 1.95 Å (Ge–O, the film's atom first); contacts within 1.17 times their covalent radii and 0.7 Å of both atoms' shortest: Ge–O 4.6 per nm² at 1.95–2.03 Å, Ge–Ga 4.6 per nm² at 2.47–2.61 Å", "structure": {"cell_A": [[0.0, 8.635, 0.0], [-7.478, -4.318, 0.0], [0.0, 0.0, 56.0]], "symbols": "Ga O O O Ga Ga O O O Ga Ga O O O Ga Ga O O O Ga Ga O O O Ga Ga O O O Ga Ga O O O Ga Ga O O O Ga Ga O O O Ga Ga O O O Ga Ga O O O Ga Ga O O O Ga Ga O O O Ga Ga O O O Ga Ga O O O Ga Ga O O O Ga Ga O O O Ga Ga O O O Ga Ga O O O Ga Ga O O O Ga Ga O O O Ga Ga O O O Ga Ga O O O Ga Ga O O O Ga Ge S S Ge Ge S S Ge Ge S S Ge Ge S S Ge Ge S S Ge Ge S S Ge Ge S S Ge Ge S S Ge Ge S S Ge Ge S S Ge Ge S S Ge Ge S S Ge Ge S S Ge Ge S S Ge Ge S S Ge Ge S S Ge Ge S S Ge Ge S S Ge Ge S S Ge Ge S S Ge", "substrate_atoms": 120, "positions_from_the_learned_potential_A": [[-4.99, 2.88, 6.86], [-3.22, 2.94, 7.0], [-5.92, 4.38, 7.0], [-0.83, 1.32, 7.0], [-2.49, 1.44, 7.89], [-2.49, 4.32, 8.24], [-1.73, 2.78, 9.24], [-4.03, 1.43, 9.24], [-1.72, 0.11, 9.24], [-4.99, 2.88, 10.09], [-2.49, 1.44, 10.66], [-5.74, 1.57, 11.49], [-3.47, 2.88, 11.49], [-5.74, 4.19, 11.49], [-2.49, 4.32, 12.31], [-4.99, 2.88, 12.9], [-4.23, 1.31, 13.72], [-4.01, 4.32, 13.72], [-1.74, 3.01, 13.72], [-2.49, 1.44, 14.55], [-2.49, 4.32, 15.14], [-3.25, 0.13, 15.96], [-0.98, 1.44, 15.96], [-3.25, 2.75, 15.96], [-4.99, 2.88, 16.78], [-2.49, 1.44, 17.37], [-4.23, 4.2, 18.21], [-6.5, 2.88, 18.21], [-4.23, 1.58, 18.2], [-2.49, 4.32, 19.01], [-4.95, 2.9, 19.6], [-3.22, 3.0, 20.43], [-5.96, 4.29, 20.46], [-0.79, 1.3, 20.41], [-2.5, 1.46, 21.43], [-2.48, 4.34, 21.82], [-1.71, 2.85, 22.67], [-4.07, 1.39, 22.67], [-1.68, 0.12, 22.63], [-4.93, 2.9, 23.21], [-0.0, 2.88, 6.86], [-5.71, -1.38, 7.0], [-0.94, 4.38, 7.0], [-3.32, 5.63, 7.0], [-4.99, 5.76, 7.89], [-4.99, 0.0, 8.24], [-4.22, -1.54, 9.24], [-6.53, -2.88, 9.24], [-4.21, 4.42, 9.24], [-0.0, 2.88, 10.09], [-4.99, -2.88, 10.66], [-0.76, 1.57, 11.49], [-5.97, -1.44, 11.49], [-0.76, 4.19, 11.49], [-4.99, -0.0, 12.31], [-0.0, 2.88, 12.9], [-6.72, -3.01, 13.72], [-6.5, -0.0, 13.72], [-4.23, -1.31, 13.72], [-4.99, 5.76, 14.55], [-4.99, -0.0, 15.14], [-5.74, 4.45, 15.96], [-3.47, 5.76, 15.96], [-5.74, -1.57, 15.96], [-0.0, 2.88, 16.78], [-4.99, 5.76, 17.37], [-6.72, -0.13, 18.22], [-1.5, 2.88, 18.2], [-6.71, -2.75, 18.2], [-4.98, -0.0, 19.0], [-0.0, 2.85, 19.61], [-5.77, -1.32, 20.49], [-0.97, 4.33, 20.45], [-3.26, 5.66, 20.49], [-5.0, 5.75, 21.46], [-5.01, 0.02, 21.79], [-4.37, -1.46, 22.74], [-6.55, -3.02, 22.65], [-4.16, 4.43, 22.64], [-7.47, -1.59, 23.24], [-2.49, 7.2, 6.86], [-0.73, 7.26, 7.0], [-3.43, 0.06, 7.0], [-5.82, 1.32, 7.0], [-0.0, 5.76, 7.89], [-0.0, 0.0, 8.24], [-6.71, 2.78, 9.24], [-1.54, 5.75, 9.24], [-6.7, 0.11, 9.24], [-2.49, -1.44, 10.09], [-0.0, 5.76, 10.66], [-3.25, 5.89, 11.49], [-0.98, 7.2, 11.49], [-3.25, -0.13, 11.49], [-0.0, 8.64, 12.31], [-2.49, 7.2, 12.9], [-1.74, 5.63, 13.72], [-1.51, -0.0, 13.72], [-6.72, 3.01, 13.72], [-0.0, 5.76, 14.55], [-0.0, 8.64, 15.14], [-0.76, 4.45, 15.96], [-5.97, 1.44, 15.96], [-0.76, 7.07, 15.96], [-2.49, 7.2, 16.78], [-0.0, 5.76, 17.37], [-1.74, -0.14, 18.2], [-4.01, -1.44, 18.21], [-1.74, 5.88, 18.22], [-7.48, -4.31, 18.99], [-2.53, -1.43, 19.62], [-0.77, 7.29, 20.45], [-3.48, 0.02, 20.44], [-5.74, 1.33, 20.43], [-7.46, 1.43, 21.14], [-0.03, 8.6, 21.77], [-6.75, 2.69, 22.76], [-1.65, 5.85, 22.85], [-6.81, 0.13, 22.72], [-2.67, -1.25, 23.3], [-5.26, 0.65, 49.14], [-4.82, 3.06, 48.86], [-5.74, 0.38, 46.81], [-0.57, 5.52, 46.53], [-4.22, 1.25, 43.83], [-6.53, 2.08, 43.54], [-7.46, -0.62, 41.47], [-7.03, 1.78, 41.19], [-5.17, 0.74, 38.58], [-4.74, 3.14, 38.3], [-5.68, 0.45, 36.23], [-0.5, 5.6, 35.94], [-4.22, 1.25, 33.34], [-6.53, 2.08, 33.05], [-7.46, -0.62, 30.99], [-7.03, 1.78, 30.7], [-5.21, 0.57, 27.95], [-4.88, 3.05, 27.74], [-5.28, 0.3, 25.67], [-0.14, 5.73, 24.06], [-1.52, 2.81, 49.14], [-1.08, 5.22, 48.86], [-2.0, 2.53, 46.81], [-4.31, 3.36, 46.53], [-0.49, 3.4, 43.83], [-2.79, 4.24, 43.54], [-3.72, 1.54, 41.47], [-3.29, 3.94, 41.19], [-1.43, 2.9, 38.58], [-1.0, 5.3, 38.3], [-1.94, 2.61, 36.23], [-4.24, 3.44, 35.94], [-0.49, 3.4, 33.34], [-2.79, 4.24, 33.05], [-3.72, 1.54, 30.99], [-3.29, 3.94, 30.7], [-1.52, 2.97, 28.08], [-1.12, 5.2, 27.54], [-2.17, 2.43, 25.69], [-4.32, 3.36, 25.57], [-3.39, 6.05, 49.14], [-2.95, -0.17, 48.86], [-3.87, 5.77, 46.81], [-6.18, -2.04, 46.53], [-2.36, 6.64, 43.83], [-4.66, -1.16, 43.54], [-5.59, 4.78, 41.47], [-5.16, -1.45, 41.19], [-3.3, 6.14, 38.58], [-2.87, -0.09, 38.3], [-3.81, 5.85, 36.23], [-6.11, -1.95, 35.94], [-2.36, 6.64, 33.34], [-4.66, -1.16, 33.05], [-5.59, 4.78, 30.99], [-5.16, -1.45, 30.7], [-3.26, 5.96, 28.07], [-2.8, -0.28, 27.81], [-4.02, 5.69, 25.65], [-6.14, -1.83, 25.5], [-7.13, 3.89, 49.14], [-6.69, -2.33, 48.86], [-0.13, 7.93, 46.81], [-2.44, 0.12, 46.53], [-6.09, 4.48, 43.83], [-0.92, 1.0, 43.54], [-1.85, 6.93, 41.47], [-1.42, 0.7, 41.19], [-7.04, 3.98, 38.58], [-6.61, -2.25, 38.3], [-0.07, 8.01, 36.23], [-2.37, 0.2, 35.94], [-6.09, 4.48, 33.34], [-0.92, 1.0, 33.05], [-1.85, 6.93, 30.99], [-1.42, 0.7, 30.7], [-7.21, 3.99, 27.9], [-6.7, -2.14, 27.74], [-0.04, 8.35, 25.62], [-2.35, 0.05, 25.54]], "relaxed_positions_A": [[-4.99, 2.88, 6.86], [-3.22, 2.94, 7.0], [-5.92, 4.38, 7.0], [-0.83, 1.32, 7.0], [-2.49, 1.44, 7.89], [-2.49, 4.32, 8.24], [-1.73, 2.78, 9.24], [-4.03, 1.43, 9.24], [-1.72, 0.11, 9.24], [-4.99, 2.88, 10.09], [-2.49, 1.44, 10.66], [-5.74, 1.57, 11.49], [-3.47, 2.88, 11.49], [-5.74, 4.19, 11.49], [-2.49, 4.32, 12.31], [-4.99, 2.88, 12.9], [-4.23, 1.31, 13.72], [-4.01, 4.32, 13.72], [-1.74, 3.01, 13.72], [-2.49, 1.44, 14.55], [-2.49, 4.32, 15.14], [-3.25, 0.13, 15.96], [-0.98, 1.44, 15.96], [-3.25, 2.75, 15.96], [-4.99, 2.88, 16.78], [-2.49, 1.44, 17.37], [-4.23, 4.19, 18.19], [-6.5, 2.88, 18.19], [-4.23, 1.57, 18.19], [-2.5, 4.32, 19.01], [-4.95, 2.9, 19.6], [-3.22, 2.99, 20.42], [-5.96, 4.29, 20.45], [-0.79, 1.3, 20.39], [-2.49, 1.46, 21.43], [-2.48, 4.34, 21.81], [-1.69, 2.85, 22.64], [-4.08, 1.4, 22.64], [-1.69, 0.11, 22.6], [-4.93, 2.9, 23.22], [-0.0, 2.88, 6.86], [-5.71, -1.38, 7.0], [-0.94, 4.38, 7.0], [-3.32, 5.63, 7.0], [-4.99, 5.76, 7.89], [-4.99, 0.0, 8.24], [-4.22, -1.54, 9.24], [-6.53, -2.88, 9.24], [-4.21, 4.42, 9.24], [-0.0, 2.88, 10.09], [-4.99, -2.88, 10.66], [-0.76, 1.57, 11.49], [-5.97, -1.44, 11.49], [-0.76, 4.19, 11.49], [-4.99, 0.0, 12.31], [0.0, 2.88, 12.9], [-6.72, -3.01, 13.72], [-6.5, 0.0, 13.72], [-4.23, -1.31, 13.72], [-4.99, 5.76, 14.55], [-4.99, 0.0, 15.14], [-5.74, 4.45, 15.96], [-3.47, 5.76, 15.96], [-5.74, -1.57, 15.96], [0.0, 2.88, 16.78], [-4.99, 5.76, 17.37], [-6.72, -0.13, 18.2], [-1.51, 2.89, 18.18], [-6.72, -2.75, 18.19], [-4.98, -0.0, 19.0], [-0.01, 2.85, 19.61], [-5.77, -1.32, 20.47], [-0.98, 4.34, 20.42], [-3.26, 5.66, 20.47], [-5.0, 5.75, 21.45], [-5.01, 0.02, 21.78], [-4.36, -1.46, 22.72], [-6.56, -3.02, 22.62], [-4.16, 4.42, 22.62], [-7.46, -1.59, 23.26], [-2.49, 7.2, 6.86], [-0.73, 7.26, 7.0], [-3.43, 0.06, 7.0], [-5.82, 1.32, 7.0], [-0.0, 5.76, 7.89], [-0.0, 0.0, 8.24], [-6.71, 2.78, 9.24], [-1.54, 5.75, 9.24], [-6.7, 0.11, 9.24], [-2.49, -1.44, 10.09], [-0.0, 5.76, 10.66], [-3.25, 5.89, 11.49], [-0.98, 7.2, 11.49], [-3.25, -0.13, 11.49], [0.0, 8.64, 12.31], [-2.49, 7.2, 12.9], [-1.74, 5.63, 13.72], [-1.51, 0.0, 13.72], [-6.72, 3.01, 13.72], [0.0, 5.76, 14.55], [0.0, 8.64, 15.14], [-0.76, 4.45, 15.96], [-5.97, 1.44, 15.96], [-0.76, 7.07, 15.96], [-2.49, 7.2, 16.78], [0.0, 5.76, 17.37], [-1.74, -0.14, 18.19], [-4.01, -1.44, 18.19], [-1.74, 5.88, 18.2], [-7.48, -4.31, 18.99], [-2.53, -1.42, 19.62], [-0.76, 7.29, 20.42], [-3.48, 0.02, 20.42], [-5.75, 1.32, 20.41], [-7.46, 1.43, 21.15], [-0.03, 8.59, 21.76], [-6.75, 2.68, 22.75], [-1.64, 5.86, 22.81], [-6.81, 0.13, 22.69], [-2.68, -1.25, 23.32], [-5.29, 0.65, 49.07], [-4.85, 3.06, 48.79], [-5.77, 0.37, 46.75], [-0.6, 5.51, 46.47], [-4.26, 1.24, 43.77], [-6.56, 2.08, 43.48], [-7.49, -0.63, 41.41], [-7.06, 1.78, 41.13], [-5.2, 0.74, 38.52], [-4.77, 3.14, 38.23], [-5.71, 0.44, 36.17], [-0.53, 5.59, 35.88], [-4.26, 1.24, 33.28], [-6.56, 2.08, 32.99], [-7.49, -0.63, 30.92], [-7.06, 1.78, 30.64], [-5.18, 0.57, 27.97], [-4.86, 3.06, 27.73], [-5.29, 0.32, 25.66], [-0.14, 5.72, 24.05], [-1.56, 2.81, 49.07], [-1.11, 5.22, 48.79], [-2.03, 2.53, 46.75], [-4.34, 3.35, 46.47], [-0.52, 3.4, 43.77], [-2.82, 4.23, 43.48], [-3.75, 1.53, 41.41], [-3.32, 3.94, 41.13], [-1.47, 2.89, 38.52], [-1.03, 5.3, 38.23], [-1.97, 2.6, 36.17], [-4.27, 3.44, 35.88], [-0.52, 3.4, 33.28], [-2.82, 4.23, 32.99], [-3.75, 1.53, 30.92], [-3.32, 3.94, 30.64], [-1.51, 2.97, 28.08], [-1.11, 5.21, 27.55], [-2.16, 2.44, 25.68], [-4.31, 3.37, 25.57], [-3.43, 6.04, 49.07], [-2.98, -0.18, 48.79], [-3.9, 5.77, 46.75], [-6.21, -2.04, 46.47], [-2.39, 6.64, 43.77], [-4.69, -1.16, 43.48], [-5.62, 4.77, 41.41], [-5.19, -1.46, 41.13], [-3.34, 6.13, 38.52], [-2.9, -0.1, 38.23], [-3.84, 5.84, 36.17], [-6.14, -1.96, 35.88], [-2.39, 6.64, 33.28], [-4.69, -1.16, 32.99], [-5.62, 4.77, 30.92], [-5.19, -1.46, 30.64], [-3.24, 5.97, 28.08], [-2.79, -0.26, 27.79], [-4.01, 5.7, 25.64], [-6.12, -1.8, 25.49], [-7.16, 3.88, 49.07], [-6.72, -2.34, 48.79], [-0.16, 7.92, 46.75], [-2.47, 0.12, 46.47], [-6.13, 4.48, 43.77], [-0.95, 1.0, 43.48], [-1.88, 6.93, 41.41], [-1.45, 0.7, 41.13], [-7.07, 3.97, 38.52], [-6.64, -2.26, 38.23], [-0.1, 8.0, 36.17], [-2.4, 0.2, 35.88], [-6.13, 4.48, 33.28], [-0.95, 1.0, 32.99], [-1.88, 6.93, 30.92], [-1.45, 0.7, 30.64], [-7.2, 4.0, 27.91], [-6.69, -2.15, 27.72], [-0.04, 8.31, 25.62], [-2.32, 0.06, 25.53]], "largest_force_eV_per_A": 0.051}, "notes_on_the_results": {"warnings": ["The joined cell has rearranged, moving an atom of Ge in GeS by 1.4 Å, and another search could end elsewhere."]}, "run_times": ["structure search with the learned potential PET-MAD and D3 (200 atoms): 386 s on 16 vCPUs (AMD EPYC).", "r²SCAN+rVV10 potentials and edges of a bulk crystal in our DFT code, 2 runs (8 to 10 atoms): 5 to 6 s each on 16 vCPUs (AMD EPYC, Intel Xeon).", "HSE06 band edges of a bulk crystal in our DFT code, 2 runs (8 to 10 atoms): 6 to 7 s each on 16 vCPUs (AMD EPYC).", "r²SCAN+rVV10 relaxation of a slab in our DFT code, 3 runs (80 to 200 atoms): 53 to 565 s each on 16 vCPUs (AMD EPYC).", "r²SCAN+rVV10 single point of a slab in our DFT code (200 atoms): 242 s on 60 vCPUs (AMD EPYC).", "r²SCAN+rVV10 single point of a slab in our DFT code, 2 runs (80 to 120 atoms): 50 to 85 s each on 16 vCPUs (AMD EPYC)."]}